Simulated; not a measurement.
{"formula": "Ac2Ag2In", "space_group": "Cmmm", "property": "plasma frequency and Fermi velocity", "method": {"name": "r²SCAN", "program": "The DFT code and BoltzTraP2 26.3.1", "known_error": "In our tests on 28 metals, its plasma frequencies missed the measured ones by 13% in the median and were mostly too high, most of all in the magnets Fe and FeSn, at 1.7 and 2.6 times the measured."}, "notes": ["BoltzTraP2 interpolated the bands from 616 irreducible k-points. The sums over the Fermi surface are at 300 K, without spin–orbit coupling. The plasma frequency is Drude's, unscreened. All electrons are taken to have one mean free path λ, which isn't calculated. Correlations that make electrons heavier are left out."], "values": {"plasma_frequency_eV": 3.55, "rms_fermi_velocity_1e5_m_per_s": 4.99, "resistivity_times_mean_free_path_1e-16_ohm_m2": 20.9, "lowest_plasma_frequency_eV": 3.08, "highest_plasma_frequency_eV": 4.06, "resistivity_times_mean_free_path_along_best_axis_1e-16_ohm_m2": 16.9, "resistivity_times_mean_free_path_along_worst_axis_1e-16_ohm_m2": 25.0}, "structure": {"cell": {"a": 4.778, "b": 15.484, "c": 4.007}, "sites": [["Ac", "4i", 0, 0.1229, 0], ["Ag", "4j", 0, 0.3004, 0.5], ["In", "2c", 0.5, 0, 0.5]], "relaxed_in": "r²SCAN", "starting_structure": "a guess, made by putting other elements into another crystal's structure, and relaxing or resizing it with learned potentials"}, "ground_state": {"method": "r²SCAN", "program": "dft", "energy_above_hull_meV_per_atom": 15, "magnetic_order": "none"}, "notes_on_the_results": {"notes": ["The plasma frequency is 4.06 eV along c, 3.44 along a and 3.08 along b, with a root mean square of 3.55. On their own k-mesh, these sums have 0.57 states per eV and atom at the Fermi level.", "The resistivity times λ is 16.9 × 10⁻¹⁶ Ω m² along c, 22.5 along a and 25.0 along b, with a harmonic mean of 20.9."]}, "run_times": {"this_property": ["r²SCAN single point with band energies, 2 runs (5 atoms, 320 k-points): 25 s (bands at 98 k-points) and 45 s (bands at 261 k-points) on 4 vCPUs (Intel Xeon).", "r²SCAN single point with band energies, 3 runs (5 atoms, 320 k-points): from 13 s (bands at 320 k-points) to 25 s (bands at 616 k-points) on 16 vCPUs (Intel Xeon), summing to 60 s.", "BoltzTraP2, band interpolation and Boltzmann transport, 3 runs (5 atoms, 5 bands): from 5 s (98 irreducible k-points) to 5 s (616 irreducible k-points) on 4 vCPUs (AMD EPYC), summing to 15 s.", "Together these used 22 vCPU-minutes."]}}